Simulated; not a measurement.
{"film": "amorphous In–Ga–Zn oxide (In:Ga:Zn = 1:3:6)", "defect": "one added O", "series": "Added O atoms in amorphous In–Ga–Zn oxide (In:Ga:Zn = 1:3:6), from site to site", "method": "Plane-wave PAW DFT in our DFT code, at the one k-point (¼, ¼, ¼) and at the film's own fixed lattice. r²SCAN found the structures, with the middle of a smooth cutoff at 330 eV in the searches and then at 540 eV. HSE06, DD-PBE0 and HISS are single points at those structures, at 510 eV. DD-PBE0 has 1/ε∞ = 0.288 of exact exchange, by the film's calculated ε∞, and HISS is a double range-separated hybrid. An even number of electrons was relaxed without spin, and then tested for a lower magnetic state in r²SCAN, but in the hybrids only at a peroxide's saddles with a narrow gap. \"HSE06, relaxed\" is no single point, but has each structure converged again in HSE06. At each charge DFT relaxed starting structures about the site. Where a first round of those gave a form of the wanted sort, with an even number of electrons, a learned potential proposed more. The lowest form of that sort was taken, which needn't be the lowest in the cell. Where hops were searched, it then settled, step by step, into any lower minimum that it reaches with its charge kept, either over less than 0.2 eV or, if that minimum is no hop away, by a way no higher than its lowest hop. The film wasn't annealed about it. At −2 the added O is an oxide ion like the rest, and is taken to be the one that is left over when all O are matched to the perfect film's sites by the least movement. At 0 two O are bonded, as a peroxide. The first starts lay within about 3.5 Å of the chosen O, and were followed wherever they relaxed to. The charge −1, which has one hole within 4.2 Å of the added O, was searched from their forms. A single hole counts as trapped if two atoms have at least 0.45 of its spin in r²SCAN, by Hirshfeld's moments. r²SCAN tends to spread a hole, and to distort the film too little about it. It may find none where a hybrid would, and the hybrids' single points may bind one too weakly. That, or a missed form, would make the correlation energy U too low. So a hole was also relaxed in HSE06 directly, with the metals pushed back from one O near the defect, and the spin set there. It began from r²SCAN's lowest minimum, or from the form with no hole, and r²SCAN's starts may include its result. In \"HSE06, relaxed\", levels and comparisons between sites take the lower of the two forms, unless that hole went over 4.2 Å away. Where it's over 0.1 eV the lower, those comparisons leave out the other methods' values that involve this charge, as a film's means always do. They leave out those values in every method where HSE06's hole didn't stay at the defect, and r²SCAN's lies over 0.2 eV above one that spread or went elsewhere. A hop moves the defect by over 1.5 Å, or changes which anions are bonded to each other. It keeps its charge all the way, and in r²SCAN has a barrier back of at least 0.15 eV. Ways on which the charge leaves for a band weren't aimed at, and don't count. An oxide ion often moves by pushing on the next, so any O within 3 Å of it may make that move. But where the spare's own place moves no more than 1.5 Å, it's called a rearrangement, and isn't ranked among the ion's hops. A peroxide's paths were searched without spin, so a lower one on which its two holes part would be missed. A hop's barrier is r²SCAN's highest saddle over the start, with no zero-point energy or correction for images. Where it has several, those within 0.1 eV of that one were tested too, and some lower ones, as where its prefactor is large. So was every saddle at which a peroxide's bond is over 1.6 Å long, or shared with a third O, as the hybrids raise those. Its rate adds the waiting time over any of them that lengthens the wait by a quarter or more in some method. An untested one may still be the slowest. A rate is along that one way, and counts no time in any minimum but the start. A hop's end may fall further. A single hop may be undone, so these aren't the activation energies of diffusion. Climbing-image nudged elastic bands (NEBs) ran towards the likeliest neighbouring minima. A saddle was sought at each hump, and any that converged was relaxed down both sides, until saddles, or NEBs with no hump, joined the two ends, or a few rounds had run. The lowest hops found are given, with each sort of end in turn. Rates are from harmonic transition-state theory with quantum modes and no thermal expansion, times Skodje and Truhlar's tunnelling factor for a parabolic barrier. A prefactor is one saddle's rate divided by exp(−barrier/kT), so it includes the zero-point energy, which the barrier leaves out. Every method's rate has r²SCAN's prefactor, in which any other mode within 15 cm⁻¹ of zero counts as 15. The modes are the whole cell's, at the lower cutoff. Structures and charges are r²SCAN's. A way that was still unjoined after a few rounds of NEBs was dropped, unless those put it under every joined hop, in which case more were run. In, Ga and Zn count as bonded to O, F or N within 2.65, 2.35 and 2.5 Å, and to Cl within 0.35 more. Two anions are bonded within 2.1 Å, or 2.3 with Cl. A metal's count of O leaves out an added O₂. Its bond to O is broken or made if it passes that length by 0.15 Å on both sides.", "film's_making": "The film is modelled by 8 cubic, periodic and stoichiometric cells of 154 atoms, with no surface and no hydrogen of their own. A learned potential cooled each from a melt, at 10 K/ps from 1,900 to 700 K, at no pressure. r²SCAN relaxed the cells to zero pressure, though a cube keeps a shear stress of about 1 GPa, and aged them: it put a vacancy (neutral, and +2) or a proton at each O, or a hydride beside each metal atom, relaxed, undid that and relaxed again, and kept any form that was over 0.04 eV lower with no O–O or metal–metal bond. A wider search can still find lower ones. A sputtered or ALD film isn't made so, and its structure may differ.", "known_errors": "At 14 sites of seven such defects in two compositions, r²SCAN's search was repeated with about twice the starts and paths. Two, of F and Cl in an O's place, found lower starts and hadn't ended. Of the others' 14 lowest barriers, eight stayed within 0.05 eV, and six fell, by 3 to 23%, so a lower hop is often missed. Converged again in cells four times as large, in r²SCAN at the lower cutoff, 13 barriers moved by 0.06 eV (root mean square; 4% of their mean), and one of them by about 20%. Another, which moves 26 atoms, didn't converge there. At the same structures, 94 r²SCAN barriers, none of them O₂'s, differed in VASP by 0.05 eV (root mean square; 4% of their mean), and the oxide ion's by 9%. Against the RPA at the same structures, 131 barriers of F, Cl, N₂ and the oxide ion differed by 8% in r²SCAN, 4% in HSE06, 5% in DD-PBE0 and 14% in HISS (root mean squares, over their mean of 1.3 eV). But 31 of a peroxide were on average 5% under the RPA's in r²SCAN, and 28% over it in HSE06, 33% in DD-PBE0 and 55% in HISS. These defects' prefactors weren't tested, and nor was the harmonic approximation.", "lab_check": "We know of no measured barrier or rate that is surely this defect's, so these values are unchecked.", "cell": {"atoms": "In7 Ga21 Zn42 O84", "side_Å": 12.53, "film's_density_g/cm³": 5.44}, "site": "cell 3, site 112, an O that was chosen at random, apart from its cell's others", "charges": [{"charge": "−2", "start": {"it_is": "an oxide ion", "its_anions": [{"atom": "O", "its_metals_(and_how_many_O_each_has)": "Ga at 1.91 Å (5 O), Zn at 1.98 Å (4 O), Ga at 2.04 Å (5 O), Zn at 2.25 Å (5 O)", "Bader_charge_e": -1.34}]}, "other_charges'_lowest_forms,_with_electrons_at_the_conduction_edge": {"0": {"away_Å": 5.1, "over_this_start,_with_that_move_but_no_barrier_eV": {"r²SCAN": 2.07, "HSE06": 2.44, "DD-PBE0": 3.32, "HISS": 3.05, "HSE06, relaxed": 2.48}}, "−1": {"away_Å": 0.2, "over_this_start,_with_that_move_but_no_barrier_eV": {"HSE06, relaxed": 1.94}}}, "search": "22 relaxations at neighbouring places, 12 NEBs and 15 saddles, some of which may be the same", "hops": [{"hop": "the spare oxide ion moves on", "the_spare's_place_moves,_whichever_O_takes_it,_by_Å": 3.14, "saddles_on_the_way": 1, "film's_change": {"furthest_move": "O by 1.71 Å", "move_over_0.5_Å": "3 O, 1 Ga and 1 Zn", "bonds_broken": "3 Ga–O and 3 Zn–O", "bonds_made": "2 Ga–O and 1 Zn–O"}, "saddle": {"its_unstable_mode_moves_most": "Ga", "moving_O's_metals": "Ga at 1.93 Å (5 O), Ga at 1.94 Å (5 O), Zn at 1.98 Å (4 O)", "atoms_within_3.5_Å_of_the_moving_O_xyz": "O 0.00 0.00 0.00; Ga -1.34 -1.33 -0.39; Ga 0.70 0.26 -1.79; Zn -0.77 1.83 -0.05; O -0.82 -1.04 -2.14; Ga 1.47 -0.53 2.03; O 0.91 2.15 -1.10; O -2.30 -0.82 1.17; O 2.09 1.13 1.43; O -0.54 -2.68 0.65; O -0.17 -0.63 2.85; O 2.31 -0.73 -1.70; O -0.97 2.44 1.86; O -2.71 1.84 -0.30; In -2.10 0.64 2.71", "imaginary_wavenumber_cm⁻¹": 100}, "end": {"it_is": "an oxide ion", "its_anions": [{"atom": "O", "its_metals_(and_how_many_O_each_has)": "Ga at 1.87 Å (4 O), Ga at 1.99 Å (5 O), Ga at 2.00 Å (5 O), Zn at 2.11 Å (4 O)", "Bader_charge_e": -1.33}]}, "end_over_the_start_eV": {"r²SCAN": -0.12, "HSE06": -0.03, "DD-PBE0": 0.0, "HISS": 0.0, "HSE06, relaxed": -0.03}, "barrier_eV": {"r²SCAN": 0.62, "HSE06": 0.72, "DD-PBE0": 0.76, "HISS": 0.77, "HSE06, relaxed": 0.72}, "barrier's_range_across_methods": {"eV": 0.15, "percent_of_their_mean": 20}, "zero-point_change_eV": -0.02, "rates": {"100 °C": {"prefactor_THz": 6.8, "log10_of_the_rate_per_second": {"r²SCAN": 4.4, "HSE06": 3.1, "DD-PBE0": 2.6, "HISS": 2.5, "HSE06, relaxed": 3.1}, "range_in_decades": 2.0}, "250 °C": {"prefactor_THz": 6.7, "log10_of_the_rate_per_second": {"r²SCAN": 6.8, "HSE06": 5.9, "DD-PBE0": 5.5, "HISS": 5.4, "HSE06, relaxed": 5.9}, "range_in_decades": 1.4}, "400 °C": {"prefactor_THz": 6.7, "log10_of_the_rate_per_second": {"r²SCAN": 8.2, "HSE06": 7.4, "DD-PBE0": 7.2, "HISS": 7.1, "HSE06, relaxed": 7.4}, "range_in_decades": 1.1}}}, {"hop": "the spare oxide ion moves on", "the_spare's_place_moves,_whichever_O_takes_it,_by_Å": 3.74, "saddles_on_the_way": 1, "film's_change": {"furthest_move": "O by 1.57 Å", "move_over_0.5_Å": "4 O and 1 Zn", "bonds_broken": "1 Ga–O and 4 Zn–O", "bonds_made": "1 Ga–O and 3 Zn–O"}, "saddle": {"its_unstable_mode_moves_most": "O", "moving_O's_metals": "Ga at 1.93 Å (5 O), Zn at 1.96 Å (4 O), Zn at 2.04 Å (5 O)", "atoms_within_3.5_Å_of_the_moving_O_xyz": "O 0.00 0.00 0.00; Ga 0.78 -0.44 1.71; Zn -1.93 -0.34 -0.07; Zn -0.20 1.42 -1.45; Zn 0.51 -2.44 -0.42; O -0.22 -2.06 1.54; O -1.97 0.39 -1.86; Ga -0.87 2.08 1.58; O 2.58 -0.07 1.10; O 0.20 1.04 2.68; O 1.76 1.24 -1.93; O -0.12 2.97 0.19; O -2.50 1.25 1.13; Zn 2.83 1.20 -0.34; O 2.08 -2.08 -1.51; O -2.82 -1.60 1.05; Zn 2.94 -1.85 0.35", "imaginary_wavenumber_cm⁻¹": 106}, "end": {"it_is": "an oxide ion", "its_anions": [{"atom": "O", "its_metals_(and_how_many_O_each_has)": "Ga at 1.91 Å (5 O), Ga at 1.96 Å (5 O), Ga at 1.96 Å (5 O)", "Bader_charge_e": -1.32}]}, "end_over_the_start_eV": {"r²SCAN": 1.09, "HSE06": 1.23, "DD-PBE0": 1.3, "HISS": 1.49, "HSE06, relaxed": 1.23}, "barrier_eV": {"r²SCAN": 1.28, "HSE06": 1.39, "DD-PBE0": 1.45, "HISS": 1.59, "HSE06, relaxed": 1.39}, "barrier's_range_across_methods": {"eV": 0.31, "percent_of_their_mean": 22}, "zero-point_change_eV": -0.05, "rates": {"100 °C": {"prefactor_THz": 32.0, "log10_of_the_rate_per_second": {"r²SCAN": -3.8, "HSE06": -5.3, "DD-PBE0": -6.0, "HISS": -7.9, "HSE06, relaxed": -5.3}, "range_in_decades": 4.2}, "250 °C": {"prefactor_THz": 27.0, "log10_of_the_rate_per_second": {"r²SCAN": 1.1, "HSE06": 0.0, "DD-PBE0": -0.5, "HISS": -1.9, "HSE06, relaxed": 0.0}, "range_in_decades": 3.0}, "400 °C": {"prefactor_THz": 25.0, "log10_of_the_rate_per_second": {"r²SCAN": 3.8, "HSE06": 3.0, "DD-PBE0": 2.6, "HISS": 1.5, "HSE06, relaxed": 3.0}, "range_in_decades": 2.3}}}], "barriers_of_the_other_hops_that_were_found,_in_r²SCAN_at_the_lower_cutoff_eV": [1.51, 1.83, 2.12], "notes": ["r²SCAN's search also met a minimum 0.12 eV under the start, with the defect 3.1 Å away and 5 of the atoms moved by over 0.5 Å."]}, {"charge": "0", "start": {"it_is": "a peroxide ion", "bonds": ["O–O at 1.477 Å"], "its_anions": [{"atom": "O", "its_metals_(and_how_many_O_each_has)": "Zn at 1.96 Å (4 O), Zn at 1.98 Å (4 O), Zn at 2.16 Å (4 O)", "Bader_charge_e": -0.73}, {"atom": "O", "its_metals_(and_how_many_O_each_has)": "Ga at 1.87 Å (4 O)", "Bader_charge_e": -0.66}]}, "other_charges'_lowest_forms,_with_electrons_at_the_conduction_edge": {"−1": {"away_Å": 5.2, "over_this_start,_with_that_move_but_no_barrier_eV": {"HSE06, relaxed": -0.54}}, "−2": {"away_Å": 5.1, "over_this_start,_with_that_move_but_no_barrier_eV": {"r²SCAN": -2.07, "HSE06": -2.44, "DD-PBE0": -3.32, "HISS": -3.05, "HSE06, relaxed": -2.48}}}, "search": "36 relaxations at neighbouring places, 21 NEBs and 28 saddles, some of which may be the same", "hops": [{"hop": "the O–O bond passes to another pair of O", "saddles_on_the_way": 2, "film's_change": {"furthest_move": "O by 2.68 Å", "move_over_0.5_Å": "3 O", "bonds_broken": "1 Ga–O and 2 Zn–O", "bonds_made": "1 Ga–O and 4 Zn–O"}, "saddle": {"its_unstable_mode_moves_most": "O", "bonds": ["O–O at 1.938 Å", "O–O at 1.844 Å"], "its_anions": [{"atom": "O", "its_metals_(and_how_many_O_each_has)": "Zn at 2.02 Å (5 O), Ga at 2.17 Å (5 O), Zn at 2.23 Å (5 O)", "Bader_charge_e": -0.69}, {"atom": "O", "its_metals_(and_how_many_O_each_has)": "Ga at 1.95 Å (5 O), Zn at 1.95 Å (4 O), Zn at 1.97 Å (4 O)", "Bader_charge_e": -1.04}, {"atom": "O", "its_metals_(and_how_many_O_each_has)": "Ga at 1.87 Å (4 O), Zn at 2.06 Å (4 O), Zn at 2.08 Å (5 O), Zn at 2.48 Å (5 O)", "Bader_charge_e": -1.03}], "moving_O's_metals": "Zn at 2.02 Å (5 O), Ga at 2.17 Å (5 O), Zn at 2.23 Å (5 O)", "atoms_within_3.5_Å_of_the_moving_O_xyz": "O 0.00 0.00 0.00; O 0.70 -0.76 1.53; O -0.98 0.86 -1.43; Zn 1.81 0.90 0.04; Ga -0.49 -0.97 -1.88; Zn -0.51 0.86 2.00; Zn -2.53 0.25 -0.37; O 0.92 -2.18 -1.77; O -2.16 -1.57 -1.31; O -2.46 0.80 1.61; Zn 0.12 2.32 -2.12; O -0.05 2.79 1.50; O 3.11 -0.43 -0.65; O 1.89 2.28 -1.28; Ga 0.25 -2.32 2.47; O 2.52 1.37 1.91", "imaginary_wavenumber_cm⁻¹": 237}, "end": {"it_is": "a peroxide ion", "bonds": ["O–O at 1.502 Å"], "its_anions": [{"atom": "O", "its_metals_(and_how_many_O_each_has)": "Ga at 1.87 Å (4 O), Zn at 2.11 Å (5 O), Zn at 2.16 Å (5 O)", "Bader_charge_e": -0.76}, {"atom": "O", "its_metals_(and_how_many_O_each_has)": "Zn at 1.94 Å (4 O), Zn at 2.14 Å (5 O)", "Bader_charge_e": -0.67}]}, "end_over_the_start_eV": {"r²SCAN": 0.19, "HSE06": 0.22, "DD-PBE0": 0.23, "HISS": 0.27, "HSE06, relaxed": 0.23}, "barrier_eV": {"r²SCAN": 0.93, "HSE06": 1.37, "DD-PBE0": 1.47, "HISS": 1.79, "HSE06, relaxed": 1.35}, "barrier's_range_across_methods": {"eV": 0.87, "percent_of_their_mean": 63}, "zero-point_change_eV": -0.06, "rates": {"100 °C": {"prefactor_THz": 12.0, "log10_of_the_rate_per_second": {"r²SCAN": 0.6, "HSE06": -5.4, "DD-PBE0": -6.8, "HISS": -11.1, "HSE06, relaxed": -5.2}, "range_in_decades": 11.7}, "250 °C": {"prefactor_THz": 8.3, "log10_of_the_rate_per_second": {"r²SCAN": 4.0, "HSE06": -0.2, "DD-PBE0": -1.3, "HISS": -4.3, "HSE06, relaxed": -0.1}, "range_in_decades": 8.3}, "400 °C": {"prefactor_THz": 7.2, "log10_of_the_rate_per_second": {"r²SCAN": 5.9, "HSE06": 2.6, "DD-PBE0": 1.8, "HISS": -0.5, "HSE06, relaxed": 2.7}, "range_in_decades": 6.5}}}], "barriers_of_the_other_hops_that_were_found,_in_r²SCAN_at_the_lower_cutoff_eV": [1.36, 1.38, 1.47, 1.7, 1.85, 1.94], "notes": ["In r²SCAN, HSE06, DD-PBE0, HISS and relaxed HSE06, another charge's lowest form lies under the top of every hop that was found, so it may sooner change its charge in a film that has free electrons. Doing so in place may take more."]}], "note_on_the_runs": "A run of rough relaxations has up to four, with the time of all and the steps of the longest.", "run_times": ["rough r²SCAN relaxations of a search, in our DFT code, 15 runs (155 atoms): 246 to 2,015 s each on 4 vCPUs (AMD EPYC, AMD EPYC 9755, Intel Xeon).", "rough r²SCAN bands, with their saddles and descents, in our DFT code, 33 runs (155 atoms): 523 to 6,837 s each on 4 vCPUs (AMD EPYC, AMD EPYC 9755, Intel Xeon).", "r²SCAN saddle search and single point, in our DFT code, 3 runs (155 atoms): 241 to 363 s each on 8 vCPUs (AMD EPYC, AMD EPYC 9755).", "single points in HSE06, DD-PBE0, HISS, with the search for lower states, in our DFT code, 6 runs (155 atoms): 36 to 39 s each on one H100.", "HSE06 saddle search and single point, in our DFT code, 3 runs (155 atoms): 26 to 27 s each on one H100.", "r²SCAN relaxation and single point, in our DFT code, 3 runs (155 atoms): 173 to 224 s each on 8 vCPUs (AMD EPYC, AMD EPYC 9755).", "HSE06 relaxation and single point, in our DFT code, 3 runs (155 atoms): 20 s each on one H100.", "the whole cell's rough r²SCAN force constants, by finite differences, in our DFT code, 5 runs (155 atoms): 145 to 152 s each on one H100."]}